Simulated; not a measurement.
{"series": "Ordered monolayers: R = dodecyl; bare Al(111); 4.84 molecules per nm²", "what_changes": "the head", "about": "These values are gathered from the members' own records, and the series may have further members that aren't given here. A pair of members is compared in the methods that have both. The methods disagree on it if two put it in opposite orders, each by more than any stated margin, and it's otherwise too close to tell if one is within that margin. Signs are counted likewise. A percentage is null where the mean size is within the margin. Agreement between methods doesn't show that they're right.", "quantities": [{"quantity": "the energy of the equation, per molecule, in eV", "methods_and_checks": ["Plane-wave PAW DFT in VASP 6.6.1, at 0 K with no vibrations. rev-vdW-DF2 relaxed the structures, and r²SCAN+rVV10, optB88-vdW and BEEF-vdW are single points on those. This slab is thin: in single points with six more planes, three layers bound 0.05 to 0.14 eV (3 to 4%) more weakly, and their changes of work function were up to 0.1 eV (8%) more negative. These calculations missed our marks against measured monolayers, as their changes of work function are off by 69 to 87%, mostly too negative, and their energies are unchecked. A second, harder search of 55 random layers found a packing over 0.1 eV lower for 3 of them, by up to 0.3 eV (16%). It moved their changes of work function, which depend strongly on the packing, by about 0.14 eV (12%) on average, and by up to 1.6 eV."], "members": [{"member": "R–COOH → RCOO* + ½ H₂", "rev-vdW-DF2": -2.69, "r²SCAN+rVV10": -2.73, "optB88-vdW": -3.24, "BEEF-vdW": -2.32}, {"member": "R–C≡CH → RCC* + ½ H₂", "rev-vdW-DF2": -1.41, "r²SCAN+rVV10": -1.39, "optB88-vdW": -1.88, "BEEF-vdW": -0.97}, {"member": "R–NH₂ → RNH₂*", "rev-vdW-DF2": -1.53, "r²SCAN+rVV10": -1.52, "optB88-vdW": -1.95, "BEEF-vdW": -1.03}, {"member": "R–OH → RO* + ½ H₂", "rev-vdW-DF2": -2.04, "r²SCAN+rVV10": -1.88, "optB88-vdW": -2.6, "BEEF-vdW": -1.54}, {"member": "R–PO(OH)₂ → RPO₃* + H₂", "note": "The molecules have pulled 1 Al a cell out of the face, so they may go on to etch it.", "rev-vdW-DF2": -4.81, "r²SCAN+rVV10": -4.97, "optB88-vdW": -5.68, "BEEF-vdW": -4.37}, {"member": "R–PO(OH)₂ → RPO₃H* + ½ H₂", "rev-vdW-DF2": -3.35, "r²SCAN+rVV10": -3.42, "optB88-vdW": -3.94, "BEEF-vdW": -2.72}, {"member": "R–SH → RS* + ½ H₂", "rev-vdW-DF2": -2.08, "r²SCAN+rVV10": -2.02, "optB88-vdW": -2.53, "BEEF-vdW": -1.6}, {"member": "R–SO₃H → RSO₃* + ½ H₂", "rev-vdW-DF2": -2.92, "r²SCAN+rVV10": -2.99, "optB88-vdW": -3.51, "BEEF-vdW": -2.41}], "agreement": {"margin": 0.1, "all methods": {"on_each_member's_sign": {"agree": 8, "disagree": 0}, "on_each_pair's_order": {"agree": 25, "disagree": 0, "too_close_to_tell": 3}}, "r²SCAN+rVV10 against rev-vdW-DF2": {"on_each_member's_sign": {"agree": 8, "disagree": 0}, "on_each_pair's_order": {"agree": 27, "disagree": 0, "too_close_to_tell": 1}, "mean_difference": -0.0113, "mean_absolute_difference_as_percent_of_the_mean_size": 2.8, "mean_absolute_difference_in_changes_between_members_as_percent_of_their_mean_size": 8.9}, "optB88-vdW against rev-vdW-DF2": {"on_each_member's_sign": {"agree": 8, "disagree": 0}, "on_each_pair's_order": {"agree": 26, "disagree": 0, "too_close_to_tell": 2}, "mean_difference": -0.562, "mean_absolute_difference_as_percent_of_the_mean_size": 21.6, "mean_absolute_difference_in_changes_between_members_as_percent_of_their_mean_size": 11.7}, "BEEF-vdW against rev-vdW-DF2": {"on_each_member's_sign": {"agree": 8, "disagree": 0}, "on_each_pair's_order": {"agree": 25, "disagree": 0, "too_close_to_tell": 3}, "mean_difference": 0.484, "mean_absolute_difference_as_percent_of_the_mean_size": 18.6, "mean_absolute_difference_in_changes_between_members_as_percent_of_their_mean_size": 6.6}}}, {"quantity": "the change of work function, in eV"}]}